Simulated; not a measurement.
{"property": "nucleation of a metal on a surface: a small cluster, flat against heaped", "metal": "In", "atoms": 6, "substrate": "Rh(111)", "series": ["In clusters on Rh(111), by the number of atoms", "Clusters of 6 atoms on Rh(111), by the metal", "Clusters of 6 In atoms, by the substrate"], "slab": "The slab was cut from the bulk crystal, and its lowest 32 atoms are held. Its cell has 64 atoms.", "method": "Plane-wave PAW DFT, with a dipole correction, a 3×3 k-mesh and 0.15 eV of Gaussian smearing, from which the energies are extrapolated to none. PBEsol (cutoff 420 eV) chose the structures. r²SCAN+rVV10 (450 eV) and RPBE (420 eV) relaxed those again wherever they give a value, with no wider search. Each of these has its own lattice constant. In the DFT code each final energy had a search for lower electronic states with collinear spins, which doesn't try every magnetic order. There is no spin–orbit, zero-point or thermal term, and no vibrations were calculated. The free atom is in each method's lowest state, which needn't be the real atom's.", "search": "The learned potentials PET-MAD-S v1.6.0 and PET-OMat-S v1.0.0 (with D3) relaxed 280 random, grown and altered starts, and any that split or came within 4.3 Å of its periodic image was dropped. PBEsol at 420 eV on a 2×2 k-mesh shifted off Γ began to relax 14 of their low structures, and went on with 8, of which 3 had the full settings. A potential also chose some of the relaxations' steps, but every structure here ends on DFT's own forces (at most 0.06 eV/Å, or 0.08 in the other relaxed methods).", "definitions": "A cluster is heaped if an atom sits on top of others, or stands over 1.2 Å above one and clearly further from the slab, so an upright one counts. Any other is called flat, and can be tilted, puckered or even three-dimensional. Either may be a saddle. One under which a bond of the slab has parted counts apart, as reacted. Reactions, alloying and defects weren't searched for. But for their difference, the energies are of the lower of flat and heaped, and a positive binding is a gain.", "known_errors": "This method missed our own marks against measurements. In r²SCAN+rVV10, dimers' binding on metals had a median error of 47% (0.09 eV; always guessing the measured median gives 34%), too strong in 6 of 14, with the right sign in 10 of 11 changes over 0.1 eV. Lone atoms' binding, nearly all on metals, had a median error of 26% (0.53 eV; always guessing the measured median gives 15%), too strong in 21 of 26, with the right sign in 48 of 62 changes over 0.1 eV. Whether the flat cluster of six is the lower gave the observed wetting in 50 of 59 pairs, and wrongly said 'wets' in 9 and 'does not wet' in 0, while guessing that metals alone are wetted gets 50. No nitride, silica or passivated face was among these. A search of twice the effort from another seed, on 25 random pairs of this sort, ended over 0.1 eV lower for 8 of 129 structures and as much higher for 1 (by at most 1.2 eV, or 11% of that one's binding against free atoms). It found 6 forms that the first hadn't, and missed 3. With a denser mesh (and a metal one layer thicker) or a wider sheet, the binding per atom of 12 clusters of four against free atoms moved by at most 0.09 eV (2%). Heaped less flat moved by at most 0.11 eV (10% of its mean size), but for one case whose new search missed the lowest heap, by 2.0 eV.", "doubts": ["Some of these results are doubtful; see the notes after them."], "energies_eV": {"heaped less flat, for the whole cluster (positive if flat is lower)": {"PBEsol": 1.16, "r²SCAN+rVV10": 1.22, "RPBE": 0.82}, "binding per atom, against lone adatoms": {"PBEsol": 0.1, "r²SCAN+rVV10": 0.11, "RPBE": 0.01}, "binding of the last atom, against a lone adatom": {"PBEsol": 0.15, "r²SCAN+rVV10": 0.14, "RPBE": -0.03}, "binding per atom, against free atoms": {"PBEsol": 3.81, "r²SCAN+rVV10": 3.84, "RPBE": 2.88}, "binding against two clusters, of 4 and 2 atoms": {"PBEsol": 0.22, "r²SCAN+rVV10": 0.25, "RPBE": -0.02}, "binding against two clusters, of 3 and 3 atoms": {"PBEsol": 0.22, "r²SCAN+rVV10": 0.3, "RPBE": 0.02}}, "agreement_on_the_sign": {"heaped less flat, for the whole cluster (positive if flat is lower)": "all 3 methods agree", "binding per atom, against lone adatoms": "too close to tell, as a value is within 0.04 eV of zero"}, "structures_in_PBEsol": {"surface_cell_ang": [[10.69, 0.0], [5.35, 9.26]], "flat": {"shape": "planar", "raised_atoms": 0, "distances_between_neighbours_ang": [3.0, 3.0, 3.0, 3.0, 3.15, 3.15, 3.17], "each_atom's_nearest_in_the_slab_ang": ["Rh 2.62, Rh 2.77, Rh 2.87", "Rh 2.62, Rh 2.78, Rh 2.87", "Rh 2.72, Rh 2.72, Rh 2.80", "Rh 2.62, Rh 2.78, Rh 2.87", "Rh 2.62, Rh 2.77, Rh 2.87", "Rh 2.73, Rh 2.73, Rh 2.77"], "heights_over_the_clean_slab's_highest_atom_but_H_ang": [2.29, 2.29, 2.32, 2.29, 2.29, 2.32], "largest_move_of_a_slab_atom_but_H_ang": 0.07, "bader_charge_e": 1.92, "atoms'_Hirshfeld_moments_muB": [0.0, 0.0, 0.0, 0.0, 0.0, 0.0], "moment_of_the_cell_muB": 0.0, "work_function_eV": 4.38, "binding_within_the_cluster_lifted_off_and_frozen_eV": 9.47, "binding_of_that_frozen_cluster_to_the_slab_eV": 13.38, "distance_to_its_periodic_image_ang": 4.7, "atoms_from_its_middle_ang": ["In 2.87 -1.81 -0.01", "In 0.14 -3.38 -0.01", "In -1.39 -0.80 0.02", "In -2.86 1.82 -0.01", "In -0.13 3.39 -0.01", "In 1.36 0.78 0.02"], "nearest_slab_atoms_ang": ["Rh -4.04 2.33 -2.29", "Rh 0.00 -4.67 -2.29", "Rh 4.06 -2.31 -2.29", "Rh 0.03 4.67 -2.29", "Rh -2.69 0.00 -2.23", "Rh -1.34 -2.33 -2.23", "Rh 2.70 0.00 -2.23", "Rh 1.35 2.34 -2.23", "Rh 1.36 -2.32 -2.27", "Rh 0.01 0.01 -2.27", "Rh -1.33 2.33 -2.27"]}, "heaped": {"shape": "three-dimensional", "raised_atoms": 1, "distances_between_neighbours_ang": [3.06, 3.09, 3.1, 3.1, 3.1, 3.12, 3.17, 3.25, 3.35], "each_atom's_nearest_in_the_slab_ang": ["Rh 2.60, Rh 2.75, Rh 2.83", "Rh 2.68, Rh 2.69, Rh 2.80", "Rh 2.60, Rh 2.79, Rh 2.79", "Rh 2.66, Rh 2.75, Rh 2.78", "Rh 4.49", "Rh 2.59, Rh 2.77, Rh 2.83"], "heights_over_the_clean_slab's_highest_atom_but_H_ang": [2.27, 2.25, 2.26, 2.29, 4.35, 2.26], "largest_move_of_a_slab_atom_but_H_ang": 0.07, "bader_charge_e": 1.76, "atoms'_Hirshfeld_moments_muB": [0.0, 0.0, 0.0, 0.0, 0.0, 0.0], "moment_of_the_cell_muB": 0.0, "work_function_eV": 4.22, "binding_within_the_cluster_lifted_off_and_frozen_eV": 8.88, "binding_of_that_frozen_cluster_to_the_slab_eV": 12.82, "distance_to_its_periodic_image_ang": 4.4, "atoms_from_its_middle_ang": ["In 2.28 -1.12 -0.35", "In -3.49 -2.70 -0.36", "In -0.93 2.14 -0.35", "In -0.84 -1.11 -0.33", "In 0.74 0.57 1.74", "In 2.24 2.23 -0.36"], "nearest_slab_atoms_ang": ["Rh 3.38 2.80 -2.61", "Rh -2.06 2.81 -2.60", "Rh 3.35 -1.87 -2.60", "Rh -2.02 -1.86 -2.58", "Rh -3.35 -4.20 -2.58", "Rh -4.72 -1.83 -2.59", "Rh 2.00 0.48 -2.57", "Rh -0.69 0.47 -2.58", "Rh 0.65 2.79 -2.55", "Rh 0.66 -1.86 -2.55"]}}, "lone_adatom": {"binding_against_the_free_atom_eV": {"PBEsol": 3.7, "r²SCAN+rVV10": 3.73, "RPBE": 2.87}, "in_PBEsol": {"each_atom's_nearest_in_the_slab_ang": ["Rh 2.70, Rh 2.70, Rh 2.70"], "heights_over_the_clean_slab's_highest_atom_but_H_ang": [2.2], "largest_move_of_a_slab_atom_but_H_ang": 0.06, "bader_charge_e": 0.48, "atoms'_Hirshfeld_moments_muB": [0.0], "moment_of_the_cell_muB": 0.0, "work_function_eV": 4.81}}, "free_atom's_unpaired_electrons": {"PBEsol": 1.0, "r²SCAN+rVV10": 1.0, "RPBE": 1.0}, "clean_slab_in_PBEsol": {"work_function_eV": 5.29}, "other_runs": "Those of the lone adatom, the clean slab and the other references are in this pair's record of two atoms, and each smaller cluster's in its own.", "notes_on_the_results": {"doubts": ["With 6 In a learned potential gave a lower structure that came too near its periodic image, such as an endless chain, so a larger cell may hold a lower and longer shape.", "The program questioned the state or energy of the flat cluster of 5 in r²SCAN+rVV10 (unconfirmed_state), the flat cluster of 5 in RPBE (unconfirmed_nonmagnetic_state), the heaped cluster of 5 in r²SCAN+rVV10 (lower_energy_magnetic_state), the flat cluster in r²SCAN+rVV10 (unconfirmed_state), the flat cluster in RPBE (unconfirmed_nonmagnetic_state), the heaped cluster in r²SCAN+rVV10 (unconfirmed_state) and the heaped cluster in RPBE (unconfirmed_nonmagnetic_state).", "The clean slab is magnetic in r²SCAN+rVV10, which may be an artefact, and the energies there include whatever of that magnetism the metal quenches."]}, "run_times": ["search for a cluster's structures on the learned potential PET-MAD-S v1.6.0 (70 atoms): 708 s on 8 vCPUs (AMD EPYC).", "search for a cluster's structures on the learned potential PET-OMat-S v1.0.0 (70 atoms): 576 s on 8 vCPUs (AMD EPYC).", "PBEsol points of a first look at a cluster (first steps chosen on PET-MAD-S v1.6.0, corrected to them), in the DFT code, 9 runs (70 atoms): 16 to 28 s each on one H100.", "PBEsol points of a first look at a cluster (first steps chosen on PET-OMat-S v1.0.0, corrected to them), in the DFT code, 5 runs (70 atoms): 15 to 19 s each on one H100.", "PBEsol points that relax a cluster (first steps chosen on PET-MAD-S v1.6.0, corrected to them), in the DFT code (70 atoms): 45 s on one H100.", "PBEsol points that relax a cluster, with the search for lower states (first steps chosen on PET-OMat-S v1.0.0, corrected to them), in the DFT code, 2 runs (70 atoms): 26 to 31 s each on one H100.", "PBEsol points that relax a cluster, with the search for lower states (first steps chosen on PET-MAD-S v1.6.0, corrected to them), in the DFT code (70 atoms): 32 s on one H100.", "r²SCAN+rVV10 points that relax a cluster, with the search for lower states (first steps chosen on PET-MAD-S v1.6.0, corrected to them), in the DFT code (70 atoms): 89 s on one H100.", "RPBE points that relax a cluster, with the search for lower states (first steps chosen on PET-MAD-S v1.6.0, corrected to them), in the DFT code (70 atoms): 45 s on one H100.", "PBEsol single points of a cluster lifted off its slab, with the search for lower states, in the DFT code, 2 runs (6 atoms): 11 s each on one H100.", "r²SCAN+rVV10 points that relax a cluster, with the search for lower states (first steps chosen on PET-OMat-S v1.0.0, corrected to them), in the DFT code (70 atoms): 101 s on one H100.", "RPBE points that relax a cluster, with the search for lower states (first steps chosen on PET-OMat-S v1.0.0, corrected to them), in the DFT code (70 atoms): 61 s on one H100."]}